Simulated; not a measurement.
{"property": "segregation of a dopant, solute or vacancy to a planar fault", "host": "GaN", "host_structure": "wurtzite", "fault": "extrinsic stacking fault on (0 0 0 1)", "guest": "a vacancy of N, at a charge of +1", "series": ["Guests on sites of N at the extrinsic stacking fault on (0 0 0 1) in wurtzite GaN"], "definition": "A segregation energy is that of the cell with the guest at a site, less that with it at the reference, 13.9 Å from the fault's middle. A negative one means that the fault binds the guest. The cell has a uniform background of opposite charge, and no free carriers. The record is for this charge alone, which needn't be the stable one. The fault is polar: in r²SCAN an electron's potential energy steps by −0.287 eV across it, as the height rises towards the cation face. So a positive guest lies 0.287 eV higher anywhere above the fault, until free carriers screen the step. Its energies are shifted to count from the crystal on the other side, with the repeated cell's own field taken out. Every method takes r²SCAN's step, so they agree more than they otherwise would.", "method": "r²SCAN, with plane waves and PAW, in a fixed periodic cell of 264 sites, in which the faults lie 29 Å apart and the guest 11.0 Å from its images. The learned potential PET-MAD, which knows no charge, relaxed 18 starts, with the guest or its neighbours pushed off each site. r²SCAN relaxed every atom, from each ideal site, shaken and without symmetry. The plane waves faded out smoothly about a cutoff of 510 eV, with Gaussian smearing of 0.01 eV, and energies are taken to zero width. The k-mesh was 2×2×1, shifted off Γ. The DFT code's search for lower electronic states ran on each final structure, and included magnetic ones. HSE06 and PBEsol repeated the main sites as single points on r²SCAN's structures, at 480 and 480 eV. The structures were scaled by 1.000 for PBEsol, which brings the pure host to that functional's own volume. There is no spin–orbit coupling, and no vibration or temperature. Neighbours are listed out to 2.37 Å, or to 1.22 times the nearest one's distance if that is more.", "known_errors": "No segregation energy has been checked against a measurement. Wider or longer cells moved ten guests' energies by 0.003 eV (3%) on average, and at most by 0.019. A search with about three times the starts, and harder shakes, changed one of 32 cases drawn at random by over 0.01 eV: an interstitial H, by 0.08. None of those guests had a lone pair.", "segregation_energy_on_the_site_nearest_the_fault's_middle_eV": {"r2SCAN": 0.137, "HSE06": 0.138, "PBEsol": 0.137}, "agreement": "The methods agree on the sign. They span 0.001, or 1% of their mean size.", "lowest_site_near_the_fault": {"height_ang": -4.21, "segregation_energy_eV": {"r2SCAN": 0.018, "HSE06": 0.006, "PBEsol": 0.026}}, "sites": [{"height_ang": 0.98, "segregation_energy_eV": {"r2SCAN": 0.137, "HSE06": 0.138, "PBEsol": 0.137}, "r2SCAN": {"without_the_guest": {"stacking": "cubic", "neighbours_ang": "3 Ga at 1.947, 1 Ga at 1.953", "bader_charge_e": -1.66}, "neighbours_ang": "3 Ga at 1.959, 1 Ga at 2.008", "gap_on_a_mesh_that_misses_the_band_edges_eV": 2.59}}, {"height_ang": -1.62, "segregation_energy_eV": {"r2SCAN": 0.05, "HSE06": 0.042, "PBEsol": 0.057}, "r2SCAN": {"without_the_guest": {"stacking": "cubic", "neighbours_ang": "3 Ga at 1.947, 1 Ga at 1.954", "bader_charge_e": -1.66}, "neighbours_ang": "3 Ga at 1.959, 1 Ga at 2.017", "gap_on_a_mesh_that_misses_the_band_edges_eV": 2.66}}, {"height_ang": 3.57, "segregation_energy_eV": {"r2SCAN": 0.22}, "r2SCAN": {"without_the_guest": {"stacking": "cubic", "neighbours_ang": "3 Ga at 1.948, 1 Ga at 1.953", "bader_charge_e": -1.66}, "neighbours_ang": "3 Ga at 1.958, 1 Ga at 2.008", "gap_on_a_mesh_that_misses_the_band_edges_eV": 2.55}}, {"height_ang": -4.21, "segregation_energy_eV": {"r2SCAN": 0.018, "HSE06": 0.006, "PBEsol": 0.026}, "r2SCAN": {"without_the_guest": {"stacking": "hexagonal", "neighbours_ang": "3 Ga at 1.946, 1 Ga at 1.952", "bader_charge_e": -1.66}, "neighbours_ang": "3 Ga at 1.957, 1 Ga at 1.996", "gap_on_a_mesh_that_misses_the_band_edges_eV": 2.74}}, {"height_ang": -11.99, "segregation_energy_eV": {"r2SCAN": 0.001}, "r2SCAN": {"without_the_guest": {"stacking": "hexagonal", "neighbours_ang": "4 Ga at 1.948", "bader_charge_e": -1.67}, "neighbours_ang": "3 Ga at 1.956, 1 Ga at 1.999", "gap_on_a_mesh_that_misses_the_band_edges_eV": 2.79}}, {"height_ang": 13.94, "role": "the reference", "stands_at_eV": 0.287, "r2SCAN": {"without_the_guest": {"stacking": "hexagonal", "neighbours_ang": "4 Ga at 1.948", "bader_charge_e": -1.67}, "neighbours_ang": "3 Ga at 1.956, 1 Ga at 1.999", "gap_on_a_mesh_that_misses_the_band_edges_eV": 2.72}}], "clean_fault_r2SCAN": {"energy_mJ_per_m2": 78.7, "expansion_along_the_normal_ang": 0.013, "volume_for_each_site_ang3": 11.38}, "perfect_crystal_r2SCAN": {"space_group": "P6_3mc (186)", "unstrained_cell_to_which_the_indices_refer": {"a_ang": 3.184, "b_ang": 3.184, "c_ang": 5.184, "alpha": 90.0, "beta": 90.0, "gamma": 120.0}, "bulk_modulus_at_fixed_shape_and_sites_GPa": 197, "unstrained_gap_eV": 2.37}, "structures_r2SCAN": {"about": "The atoms are those nearest the guest, in Å from it, with z along the fault's normal.", "cell_ang": [[9.551, -5.514, 0.0], [0.0, 11.029, 0.0], [0.0, 0.0, 28.526]], "at_a_height_of_0.98_ang": ["Ga 1.601 0.925 0.648", "Ga 0.000 -1.849 0.648", "Ga -1.602 0.925 0.648", "Ga 0.000 0.000 -2.008", "N 1.580 0.913 2.578", "N 0.000 -1.825 2.578", "N -1.580 0.913 2.578", "N 1.581 2.743 -0.007", "N 3.166 -0.003 -0.007", "N -1.585 -2.740 -0.007", "N 1.585 -2.740 -0.007", "N -3.166 -0.003 -0.007", "N -1.581 2.743 -0.007", "N -1.587 -0.916 -2.583", "N 0.000 1.833 -2.583", "N 1.587 -0.916 -2.583"], "at_the_reference": ["Ga -1.600 0.924 0.642", "Ga 0.000 -1.847 0.642", "Ga 1.600 0.924 0.642", "Ga 0.000 0.000 -1.999", "N -1.581 0.913 2.574", "N 0.000 -1.826 2.574", "N 1.581 0.913 2.574", "N -1.588 0.917 -2.578", "N 0.000 -1.833 -2.578", "N 1.587 0.917 -2.578", "N 1.579 2.744 -0.008", "N 3.166 -0.004 -0.008", "N -1.586 -2.739 -0.008", "N 1.586 -2.739 -0.008", "N -3.166 -0.004 -0.008", "N -1.579 2.744 -0.008", "Ga 0.000 0.000 3.250"]}, "run_times": ["r²SCAN relaxation of the perfect crystal, in the DFT code (4 atoms): 12 s on 8 vCPUs (AMD EPYC).", "r²SCAN relaxation of a fault, with single points of it and of the perfect crystal, in the DFT code, 2 runs (22 to 42 atoms): 70 to 102 s each on 16 vCPUs (AMD EPYC).", "a search of a guest's sites and forms on the learned potential PET-MAD (264 atoms): 121 s on 16 vCPUs (AMD EPYC).", "r²SCAN runs of the wide cell without a guest, in the DFT code, 2 runs (264 atoms): 42 to 280 s each on 16 vCPUs (AMD EPYC, Intel Xeon).", "r²SCAN relaxation and single point of a guest at one site, in the DFT code, 6 runs (263 atoms): 441 to 1,111 s each on 16 vCPUs (AMD EPYC, Intel Xeon).", "HSE06 single points on r²SCAN's structures, in the DFT code (263 atoms): 4,043 s on 32 vCPUs (AMD EPYC).", "PBEsol search for the perfect crystal's volume, in the DFT code (4 atoms): 4 s on 8 vCPUs (AMD EPYC).", "PBEsol single points on r²SCAN's structures, in the DFT code, 4 runs (263 atoms): 266 to 591 s each on 16 vCPUs (AMD EPYC, AMD EPYC 9755, Intel Xeon)."]}